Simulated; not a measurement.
{"material": "Fm-3m NbN(100) on F-43m GaN(100)", "family": "metals on semiconductors and insulators", "design": {"substrate": "GaN F-43m", "film": "NbN", "fit": 1}, "method": "One abrupt interface between two stoichiometric slabs in vacuum, at 0 K, with the film strained to the substrate. Indices are on the axes of each space group's standard setting. Each crystal was relaxed beforehand in r²SCAN+rVV10 in VASP. The learned potential PET-MAD ranked its faces and endings, and with D3 chose the arrangement, and but for magnetic metals and some other magnets set the film's thinning and inner displacements and each slab's far face, which DFT holds as they are. r²SCAN+rVV10 in our DFT code (PAW, 480 eV, dipole correction) relaxed up to 6 Å on each side of the interface, and the same atoms of each slab alone, for up to three pairs of endings. The values are those of the pair with the highest work of separation less the cost of its two cuts, which is the potential's less what the bare slabs gain in DFT. Band edges are those of the unstrained bulk crystals in HSE06, plus any spin–orbit shift from r²SCAN in VASP, lined up by the atoms' potentials in each slab's middle, and followed to the interface along any field there.", "check_against_measurements": {"summary": "The barriers were compared with published measurements on 249 pairs, whatever face was measured and with a pair's two barriers related by its measured gap, and were 0.45 eV off for electrons and 0.53 for holes (root mean square), with the largest misses on wide gaps. Their differences between two substrates under one metal beat predicting none, though for electrons only narrowly without the gaps of over 5 eV, but those between two metals on one substrate didn't: they were 0.44 eV off against 0.38, though 70% of those measured at 0.2 eV or more had the right sign. The works were compared with those of 62 pairs, mostly from liquid drops on ceramics or glass and then raised by 28% (the median by which the solid metals' calculated surface energies exceed their liquids' measured surface tensions), and were 0.76 J/m² too high on average, most of all on nitrides, SiC and diamond, and their differences were worse than predicting none (1.04 against 0.54 J/m²). The dipole is unchecked. Where two metals' barriers were calculated to differ by 0.65 eV or more, the measured difference was typically a third of that, so a ranking of metals is the calculation's, and may not hold in real contacts. The 25 electron barriers that were calculated at 0.6 eV or less, with 1.5 eV or more for holes, were 0.5 eV too low on average. About a fifth of the library was added after this comparison: most of its magnets, ordered alloys and semimetals, every crystal of over 24 atoms, and those with Pr, Nd or a noble gas. Eleven electron barriers with those metals, seven of them Cr's, were then 0.77 eV off, or 0.43 without Cr on BN, which was 2.2 eV too low. Three more were stopped unfinished.", "properties": {"electron barrier": {"bar": "missed, with an error in a change of substrate of 0.63 eV, against a bar of 0.40 and 1.31 for predicting no change", "least_change_taken_as_resolved": "0.65 eV"}, "hole barrier": {"bar": "missed, with an error in a change of substrate of 0.80 eV, against a bar of 0.40 and 1.71 for predicting no change", "least_change_taken_as_resolved": "0.8 eV"}}, "failed": {"a barrier's change between two metals on one substrate": "an error of 0.44 eV, against a bar of 0.40 and 0.38 for predicting no change", "work of separation": "an error in a change of 1.04 J/m², against a bar of 0.45 and 0.54 for predicting no change"}}, "known_limit": "Against measurements of liquid metals on crystals with a gap, this method's works of separation did worse than predicting no change. They are those of ideal, clean faces, and can be many times the measured ones, above all on diamond, SiC and nitrides. Our DFT code often warns that a k-mesh, which is shifted off Γ, lacks the crystal's symmetry. For 107 bulk crystals with that warning, the HSE06 gaps were within 0.1 eV of VASP's. Its effect on the slabs is untested.", "warnings": ["Nothing tests how far the two crystals would react in time, or whether this interface could be grown. Other faces, endings or oxygen contents can give very different values."], "caution": "Some of these results are doubtful; see the notes after them.", "substrate": {"formula": "GaN", "space_group": "F-43m", "lattice_lengths_A": [4.497, 4.497, 4.497], "face": "(100)", "cells_in_the_ending": 2, "outer_planes_before_relaxing": "N, Ga₂ at 1.1 Å, N₂ at 2.2 Å", "on_the_relaxed_bare_face": "each element's outermost atom lies at a depth of 0.0 Å for N and 1.2 Å for Ga", "hse06_gap_eV": 3.0, "r2scan_rvv10_gap_without_spin_orbit_coupling_eV": 2.14, "spin_orbit_coupling_included": true, "bare_ionisation_energy_eV": 9.23, "bare_electron_affinity_eV": 6.23}, "film": {"formula": "NbN", "space_group": "Fm-3m", "lattice_lengths_A": [4.404, 4.404, 4.404], "face": "(100)", "cells_in_the_ending": 1, "outer_planes_before_relaxing": "NbN, NbN at 2.2 Å", "on_the_relaxed_bare_face": "each element's outermost atom lies at a depth of 0.0 Å for N and 0.3 Å for Nb", "note": "The lattice lengths are the unstrained crystal's, and the bare levels the strained film's.", "bare_work_function_eV": 3.04}, "fit": "2 cells of NbN(100) on 2 of GaN(100), with [010] along [001], in 20.2 Å² and 60 atoms; the film is strained by +2.1% and +2.1% in the plane and −0.5% along its normal", "values": {"electron_barrier_eV": 1.3, "hole_barrier_eV": 1.71, "work_of_separation_J_per_m2": 4.13, "shortest_distance_across_A": 1.81, "interface_dipole_eV": -4.49}, "standard_errors": {}, "definitions": {"electron_barrier_eV": "The substrate's conduction edge less the Fermi level.", "hole_barrier_eV": "The Fermi level less the substrate's valence edge.", "work_of_separation_J_per_m2": "The energy to part the interface into two relaxed slabs, with the film still strained.", "shortest_distance_across_A": "The shortest distance between an atom of the substrate and one of the film.", "interface_dipole_eV": "How far joining raises the film's levels against the substrate's, from where a common vacuum level puts them."}, "search": ["the learned potential PET-MAD, with D3's dispersion, relaxed 32 placings of 2 pairs of endings, and has a work of separation of 3.66 J/m² for this one", "GaN(100) is made neutral by a partly filled outer plane, and ends, before relaxing and in 2 cells of its face, in N, Ga₂ at 1.1 Å, N₂ at 2.2 Å", "NbN ends, before relaxing and in one cell of its face, in NbN, NbN at 2.2 Å"], "other_endings": ["in the same DFT with GaN ending in Ga, N₂ at 1.1 Å, Ga₂ at 2.2 Å, which ranks 0.96 J/m² behind: electron barrier 0.75 eV, hole barrier 2.26 eV, dipole −0.15 eV and work of separation 2.81 J/m², with a bare ionisation energy of 5.44 eV for GaN and N–Ga nearest across (its joined cell's furthest atom, of Ga, moved 0.49 Å; less sure, for a slab that may have changed form)"], "bonding": "shortest distance across 1.81 Å (Nb–N, the film's atom first); contacts within 1.17 times their covalent radii and 0.7 Å of both atoms' shortest: Nb–N 4.9 per nm² at 1.81 Å, Nb–Ga 9.9 per nm² at 3.32 Å", "structure": {"cell_A": [[3.18, 3.18, 0.0], [-3.18, 3.18, 0.0], [0.0, 0.0, 46.08]], "symbols": "N Ga Ga N N Ga Ga N N Ga Ga N N Ga Ga N N Ga Ga N N Ga Ga N N Ga Ga N N Ga Ga N N Ga Ga N Nb N Nb N Nb N Nb N Nb N Nb N Nb N Nb N Nb N Nb N Nb N Nb N", "substrate_atoms": 36, "positions_from_the_learned_potential_A": [[-0.06, 1.59, 6.53], [0.01, 0.26, 7.74], [0.01, 2.92, 7.74], [1.59, 3.18, 8.85], [-1.59, 3.18, 8.85], [-1.57, 4.77, 9.98], [1.57, 4.77, 9.98], [-0.0, 1.59, 11.09], [0.0, 4.77, 11.1], [3.18, 3.18, 12.22], [-0.0, 3.18, 12.22], [1.59, 3.18, 13.35], [-1.59, 3.18, 13.35], [-1.59, 4.77, 14.47], [-1.59, 1.59, 14.47], [-0.0, 1.59, 15.59], [-0.0, 4.77, 15.59], [-3.18, 3.18, 16.72], [0.0, 3.18, 16.72], [1.59, 3.18, 17.84], [-1.59, 3.18, 17.84], [1.59, 1.59, 18.97], [1.59, 4.77, 18.97], [0.0, 1.59, 20.09], [-0.0, 4.77, 20.09], [3.17, 3.18, 21.21], [0.01, 3.18, 21.21], [1.59, 3.18, 22.34], [-1.59, 3.18, 22.31], [-1.59, 4.74, 23.45], [-1.59, 1.62, 23.45], [0.0, 1.59, 24.56], [0.0, 4.76, 24.56], [2.98, 3.17, 25.67], [0.21, 3.17, 25.67], [-1.59, 3.17, 26.5], [0.03, 4.67, 39.29], [1.63, 3.08, 39.55], [1.62, 3.08, 37.37], [0.03, 4.67, 37.21], [0.03, 4.66, 35.05], [1.62, 3.07, 35.05], [1.65, 3.31, 32.86], [0.04, 4.89, 32.93], [0.16, 4.59, 30.74], [1.71, 2.96, 30.69], [1.6, 3.21, 28.57], [0.06, 4.73, 28.58], [0.03, 1.49, 39.29], [-1.55, 3.08, 39.55], [-1.56, 3.08, 37.37], [0.03, 1.49, 37.21], [0.03, 1.48, 35.05], [-1.56, 3.07, 35.05], [-1.32, 3.08, 32.87], [0.28, 1.49, 32.93], [-0.07, 1.54, 30.75], [-1.59, 3.16, 30.7], [-1.51, 3.11, 28.3], [0.03, 1.55, 28.59]], "relaxed_positions_A": [[-0.06, 1.59, 6.53], [0.01, 0.26, 7.74], [0.01, 2.92, 7.74], [1.59, 3.18, 8.85], [-1.59, 3.18, 8.85], [-1.57, 4.77, 9.98], [1.57, 4.77, 9.98], [-0.0, 1.59, 11.09], [0.0, 4.77, 11.1], [3.18, 3.18, 12.22], [0.0, 3.18, 12.22], [1.59, 3.18, 13.35], [-1.59, 3.18, 13.35], [-1.59, 4.77, 14.47], [-1.59, 1.59, 14.47], [0.0, 1.59, 15.59], [0.0, 4.77, 15.59], [-3.18, 3.18, 16.72], [0.0, 3.18, 16.72], [1.59, 3.18, 17.84], [-1.59, 3.18, 17.84], [1.59, 1.59, 18.97], [1.59, 4.77, 18.97], [0.0, 1.59, 20.09], [0.0, 4.77, 20.09], [3.17, 3.18, 21.21], [0.01, 3.18, 21.21], [1.59, 3.18, 22.35], [-1.59, 3.18, 22.31], [-1.59, 4.74, 23.45], [-1.59, 1.62, 23.46], [0.0, 1.59, 24.56], [-0.0, 4.77, 24.56], [2.99, 3.18, 25.69], [0.19, 3.18, 25.69], [-1.59, 3.17, 26.54], [0.01, 4.65, 39.36], [1.61, 3.07, 39.62], [1.6, 3.07, 37.44], [0.01, 4.66, 37.28], [0.01, 4.65, 35.13], [1.6, 3.06, 35.13], [1.59, 3.31, 32.98], [-0.16, 4.72, 32.98], [0.14, 4.64, 30.82], [1.59, 2.94, 30.83], [1.59, 3.19, 28.69], [0.0, 4.73, 28.66], [0.01, 1.48, 39.36], [-1.57, 3.07, 39.62], [-1.58, 3.07, 37.44], [0.01, 1.48, 37.28], [0.01, 1.47, 35.13], [-1.58, 3.06, 35.13], [-1.59, 2.93, 32.92], [0.16, 1.53, 32.99], [-0.13, 1.47, 30.81], [-1.59, 3.15, 30.73], [-1.59, 3.11, 28.35], [-0.0, 1.55, 28.66]], "largest_force_eV_per_A": 0.044}, "notes_on_the_results": {"warnings": ["The slab of GaN carries a field, by which its levels are put 0.31 eV higher at the interface than in its middle. The values are less sure for that.", "Alone, the slab of GaN has states deep in its gap, as a face that isn't fully reconstructed does. Its bare levels, the dipole and the work may therefore be far from a real surface's, and so may the line-up where the crystals hardly bond."]}, "run_times": ["structure search with the learned potential PET-MAD and D3 (60 atoms): 127 s on 16 vCPUs (AMD EPYC).", "r²SCAN+rVV10 potentials and edges of a bulk crystal in our DFT code (2 atoms): 6 s on 16 vCPUs (AMD EPYC).", "HSE06 band edges of a bulk crystal in our DFT code (2 atoms): 4 s on 16 vCPUs (AMD EPYC).", "r²SCAN+rVV10 relaxation of a slab in our DFT code, 6 runs (24 to 60 atoms): 38 to 845 s each on 16 vCPUs (AMD EPYC, Intel Xeon).", "r²SCAN+rVV10 single point of a slab in our DFT code, 5 runs (24 to 60 atoms): 62 to 128 s each on 16 vCPUs (AMD EPYC, Intel Xeon)."]}